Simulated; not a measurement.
{"formula": "SbP3O9", "space_group": "C222_1", "property": "Bader charges", "method": {"name": "r²SCAN, with Bader's analysis of the density", "program": "our DFT code", "known_error": "In our tests on over 100 crystals, our DFT code's and VASP's mean charges of an element differed by 0.01 e in the median, and by about 0.3 e at most, in perchlorates, where our DFT code's match a calculation with all the electrons."}, "notes": ["Sites are numbered by element in the order of the structure's list, and are given only where an element's atoms differ by 0.05 e or more.", "A Bader charge is not an oxidation state: in a salt it's usually smaller, and in an alloy it also counts how the atoms share the space.", "Our own script averages the atoms' charges, and gives any maximum of the density on a bond between two like atoms of a non-metal or metalloid to those atoms.", "The values leave out spin–orbit coupling.", "The remaining notes are on the crystal's structure and ground state.", "The gap in r²SCAN is typically 20 to 30% too narrow, by our tests.", "With spin–orbit coupling a gap in r²SCAN is usually too narrow, so it needn't be nearer the real one than the gap without."], "values": {"mean_charges_e": {"Sb": 2.26, "P": 3.88, "O": -1.55}, "charges_of_unlike_sites_e": {"O1": -1.62, "O2": -1.52, "O3": -1.6, "O4": -1.5, "O5": -1.51}, "mean_basin_volumes_Å3": {"Sb": 16.3, "P": 2.9, "O": 16.1}}, "structure": {"cell": {"a": 8.684, "b": 11.261, "c": 7.062}, "sites": [["Sb", "4a", 0.1589, 0, 0], ["P", "4a", 0.7316, 0, 0], ["P", "8c", 0.0174, 0.325, 0.4577], ["O", "4b", 0, 0.3778, 0.25], ["O", "8c", 0.0056, 0.1964, 0.0303], ["O", "8c", 0.119, 0.3942, 0.94], ["O", "8c", 0.1674, 0.3747, 0.5334], ["O", "8c", 0.1819, 0.0279, 0.6777]], "relaxed_in": "r²SCAN", "starting_structure": "a guess, made by putting other elements into another crystal's structure, and relaxing or resizing it with learned potentials"}, "ground_state": {"method": "r²SCAN", "program": "our DFT code", "energy_above_hull_meV_per_atom": 9, "magnetic_order": "none"}, "notes_on_the_results": {"notes": ["The remaining notes are on the crystal's structure and ground state.", "An estimate puts this formula's other structure higher. It rests on a stored DFT result in our DFT code's r²SCAN+rVV10, shifted by a fit to the scale of our DFT code's r²SCAN. Only the shift depends on a structure that a learned potential relaxed."]}, "run_times": {"this_property": ["Our DFT code, r²SCAN single point with Bader charges (26 atoms, 128 k-points): 29 s on 16 vCPUs (AMD EPYC)."]}}